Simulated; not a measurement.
{"series": "On amorphous Al₂O₃ with 7.2 F per nm², one Al atom takes 2 of a neutral base", "what_changes": "the ligand", "about": "These values are gathered from the members' own records, and the series may have further members that aren't given here. A pair of members is compared in the methods that have both. The methods disagree on it if two put it in opposite orders, each by more than any stated margin, and it's otherwise too close to tell if one is within that margin. Signs are counted likewise. A percentage is null where the mean size is within the margin. Agreement between methods doesn't show that they're right.", "quantities": [{"quantity": "the energy to take up the last ligand, in eV", "methods_and_checks": ["A model of a step in thermal atomic layer etching. Materials and reagents are varied systematically, so this pair needn't be a known or workable etch. Each value is the energy of its equation's right side less the left, so a large positive one is a very unfavourable step. What isn't in square brackets is a gas. Each gas is the one written molecule, though some would condense or form dimers, as those of Al and Ga do strongly. Plane-wave PAW DFT, with no zero-point terms. Learned potentials proposed the structures, r²SCAN+rVV10 converged them, and any other method is a single point on those. RPBE has no dispersion term, so can put a state that dispersion binds, as it does a large adsorbed molecule, far too high. This sort of step hasn't been checked against measurements on surfaces. With two or more ligands on the atom, one search alone can miss a far lower form. "], "members": [{"member": "CO", "note": "[Al with 1 CO] + CO → [Al with 2 CO]. With 1 CO, 1 of the surface's own F has gone to a new site, and that state's energy includes this, on which the methods can differ much. With 2 CO, 1 of the surface's own O has changed site. That state's energy includes this, on which the methods can differ much. With 2 CO, the Al atom has moved 4.5 Å from its site. In r²SCAN+rVV10 the last CO's uptake costs energy. Only forms that hold it on this Al atom were counted, so that state may be a forced one, whose energy includes the cost of opening the site, or a lower form was missed. The bonds that tie the atom to the surface fall from 5 to 4. By a learned potential, the surface with 2 CO on its Al atom is metastable by about 0.9 eV. The whole face can rebuild to a lower form. Its own record lists a doubt.", "r²SCAN+rVV10": 0.35, "HSE06-D3(BJ)": 0.52, "rev-vdW-DF2": 0.56, "RPBE": 1.17, "ωB97M-V": 0.59}, {"member": "NH₃", "note": "[Al with 1 NH₃] + NH₃ → [Al with 2 NH₃]. With 1 NH₃, 1 of the surface's own F has gone to a new site, and that state's energy includes this, on which the methods can differ much. With 2 NH₃, 1 of the surface's own F has gone to a new site, and that state's energy includes this, on which the methods can differ much. By a learned potential, the surface with 2 NH₃ on its Al atom is metastable by about 0.2 eV. The whole face can rebuild to a lower form. Its own record lists a doubt.", "r²SCAN+rVV10": -0.92, "HSE06-D3(BJ)": -0.85, "rev-vdW-DF2": -0.9, "RPBE": -0.66, "ωB97M-V": -0.86}, {"member": "PMe₃", "note": "[Al with 1 PMe₃] + PMe₃ → [Al with 2 PMe₃]. With 1 PMe₃, 1 of the surface's own F has gone to a new site, and that state's energy includes this, on which the methods can differ much. With 2 PMe₃, 1 of the surface's own F has gone to a new site, and that state's energy includes this, on which the methods can differ much. PMe₃ is trimethylphosphine. By a learned potential, the surface with 2 PMe₃ on its Al atom is metastable by about 0.6 eV. The whole face can rebuild to a lower form. Its own record lists a doubt.", "r²SCAN+rVV10": -0.23, "HSE06-D3(BJ)": -0.24, "rev-vdW-DF2": -0.19, "RPBE": 0.74, "ωB97M-V": -0.26}, {"member": "py", "note": "[Al with 1 py] + pyridine → [Al with 2 py]. With 1 py, 1 of the surface's own F has gone to a new site, and that state's energy includes this, on which the methods can differ much. With 2 py, 1 of the surface's own F has gone to a new site, and that state's energy includes this, on which the methods can differ much. py is pyridine. By a learned potential, the surface with 2 py on its Al atom is metastable by about 0.5 eV. The whole face can rebuild to a lower form. Its own record lists a doubt.", "r²SCAN+rVV10": -0.77, "HSE06-D3(BJ)": -0.74, "rev-vdW-DF2": -0.7, "RPBE": 0.21, "ωB97M-V": -0.81}], "agreement": {"margin": 0.03, "all methods but RPBE": {"on_each_member's_sign": {"agree": 4, "disagree": 0}, "on_each_pair's_order": {"agree": 6, "disagree": 0}}, "all methods": {"on_each_member's_sign": {"agree": 2, "disagree": 2}, "on_each_pair's_order": {"agree": 6, "disagree": 0}}, "HSE06-D3(BJ) against r²SCAN+rVV10": {"on_each_member's_sign": {"agree": 4, "disagree": 0}, "on_each_pair's_order": {"agree": 6, "disagree": 0}, "mean_difference": 0.065, "mean_absolute_difference_as_percent_of_the_mean_size": 12.3, "mean_absolute_difference_in_changes_between_members_as_percent_of_their_mean_size": 13.3}, "rev-vdW-DF2 against r²SCAN+rVV10": {"on_each_member's_sign": {"agree": 4, "disagree": 0}, "on_each_pair's_order": {"agree": 6, "disagree": 0}, "mean_difference": 0.085, "mean_absolute_difference_as_percent_of_the_mean_size": 15.0, "mean_absolute_difference_in_changes_between_members_as_percent_of_their_mean_size": 13.8}, "ωB97M-V against r²SCAN+rVV10": {"on_each_member's_sign": {"agree": 4, "disagree": 0}, "on_each_pair's_order": {"agree": 6, "disagree": 0}, "mean_difference": 0.0575, "mean_absolute_difference_as_percent_of_the_mean_size": 16.3, "mean_absolute_difference_in_changes_between_members_as_percent_of_their_mean_size": 21.4}, "RPBE against r²SCAN+rVV10": {"on_each_member's_sign": {"agree": 2, "disagree": 2}, "on_each_pair's_order": {"agree": 6, "disagree": 0}, "mean_difference": 0.757, "mean_absolute_difference_as_percent_of_the_mean_size": 133.5, "mean_absolute_difference_in_changes_between_members_as_percent_of_their_mean_size": 53.1}}}, {"quantity": "the energy for the atom to leave with its ligands, in eV", "methods_and_checks": ["A model of a step in thermal atomic layer etching. Materials and reagents are varied systematically, so this pair needn't be a known or workable etch. Each value is the energy of its equation's right side less the left, so a large positive one is a very unfavourable step. What isn't in square brackets is a gas. Each gas is the one written molecule, though some would condense or form dimers, as those of Al and Ga do strongly. Plane-wave PAW DFT, with no zero-point terms. Learned potentials proposed the structures, r²SCAN+rVV10 converged them, and any other method is a single point on those. RPBE has no dispersion term, so can put a state that dispersion binds, as it does a large adsorbed molecule, far too high. This sort of step hasn't been checked against measurements on surfaces. With two or more ligands on the atom, one search alone can miss a far lower form. "], "members": [{"member": "CO", "note": "[Al with 2 CO] → [vacancy] + AlF₃(CO)₂. With 2 CO, 1 of the surface's own O has changed site. That state's energy includes this, on which the methods can differ much. With 2 CO, the Al atom has moved 4.5 Å from its site. In r²SCAN+rVV10 the last CO's uptake costs energy. Only forms that hold it on this Al atom were counted, so that state may be a forced one, whose energy includes the cost of opening the site, or a lower form was missed. The bonds that tie the atom to the surface fall from 5 to 4. By a learned potential, the surface with 2 CO on its Al atom is metastable by about 0.9 eV. The whole face can rebuild to a lower form. Its own record lists a doubt.", "r²SCAN+rVV10": 2.1, "HSE06-D3(BJ)": 1.84, "rev-vdW-DF2": 1.37, "RPBE": -0.52, "ωB97M-V": 1.89}, {"member": "NH₃", "note": "[Al with 2 NH₃] → [vacancy] + AlF₃(NH₃)₂. With 2 NH₃, 1 of the surface's own F has gone to a new site, and that state's energy includes this, on which the methods can differ much. By a learned potential, the surface with 2 NH₃ on its Al atom is metastable by about 0.2 eV. The whole face can rebuild to a lower form. Its own record lists a doubt.", "r²SCAN+rVV10": 3.04, "HSE06-D3(BJ)": 2.96, "rev-vdW-DF2": 2.6, "RPBE": 1.34, "ωB97M-V": 2.92}, {"member": "PMe₃", "note": "[Al with 2 PMe₃] → [vacancy] + AlF₃(PMe₃)₂. With 2 PMe₃, 1 of the surface's own F has gone to a new site, and that state's energy includes this, on which the methods can differ much. By a learned potential, the surface with 2 PMe₃ on its Al atom is metastable by about 0.6 eV. The whole face can rebuild to a lower form. Its own record lists a doubt.", "r²SCAN+rVV10": 2.89, "HSE06-D3(BJ)": 2.95, "rev-vdW-DF2": 2.4, "RPBE": 0.17, "ωB97M-V": 2.89}, {"member": "py", "note": "[Al with 2 py] → [vacancy] + AlF₃(py)₂. With 2 py, 1 of the surface's own F has gone to a new site, and that state's energy includes this, on which the methods can differ much. By a learned potential, the surface with 2 py on its Al atom is metastable by about 0.5 eV. The whole face can rebuild to a lower form. Its own record lists a doubt.", "r²SCAN+rVV10": 3.13, "HSE06-D3(BJ)": 3.16, "rev-vdW-DF2": 2.65, "RPBE": 0.57, "ωB97M-V": 3.14}], "agreement": {"margin": 0.03, "all methods but RPBE": {"on_each_member's_sign": {"agree": 4, "disagree": 0}, "on_each_pair's_order": {"agree": 5, "disagree": 0, "too_close_to_tell": 1}}, "all methods": {"on_each_member's_sign": {"agree": 3, "disagree": 1}, "on_each_pair's_order": {"agree": 4, "disagree": 1, "too_close_to_tell": 1}}, "HSE06-D3(BJ) against r²SCAN+rVV10": {"on_each_member's_sign": {"agree": 4, "disagree": 0}, "on_each_pair's_order": {"agree": 5, "disagree": 0, "too_close_to_tell": 1}, "mean_difference": -0.0625, "mean_absolute_difference_as_percent_of_the_mean_size": 3.9, "mean_absolute_difference_in_changes_between_members_as_percent_of_their_mean_size": 33.0}, "rev-vdW-DF2 against r²SCAN+rVV10": {"on_each_member's_sign": {"agree": 4, "disagree": 0}, "on_each_pair's_order": {"agree": 6, "disagree": 0}, "mean_difference": -0.535, "mean_absolute_difference_as_percent_of_the_mean_size": 19.2, "mean_absolute_difference_in_changes_between_members_as_percent_of_their_mean_size": 27.2}, "ωB97M-V against r²SCAN+rVV10": {"on_each_member's_sign": {"agree": 4, "disagree": 0}, "on_each_pair's_order": {"agree": 5, "disagree": 0, "too_close_to_tell": 1}, "mean_difference": -0.08, "mean_absolute_difference_as_percent_of_the_mean_size": 3.0, "mean_absolute_difference_in_changes_between_members_as_percent_of_their_mean_size": 24.1}, "RPBE against r²SCAN+rVV10": {"on_each_member's_sign": {"agree": 3, "disagree": 1}, "on_each_pair's_order": {"agree": 5, "disagree": 1}, "mean_difference": -2.4, "mean_absolute_difference_as_percent_of_the_mean_size": 86.0, "mean_absolute_difference_in_changes_between_members_as_percent_of_their_mean_size": 96.3}}}, {"quantity": "the energy of the whole removal from this site, in eV", "methods_and_checks": ["A model of a step in thermal atomic layer etching. Materials and reagents are varied systematically, so this pair needn't be a known or workable etch. Each value is the energy of its equation's right side less the left, so a large positive one is a very unfavourable step. What isn't in square brackets is a gas. Each gas is the one written molecule, though some would condense or form dimers, as those of Al and Ga do strongly. Plane-wave PAW DFT, with no zero-point terms. Learned potentials proposed the structures, r²SCAN+rVV10 converged them, and any other method is a single point on those. RPBE has no dispersion term, so can put a state that dispersion binds, as it does a large adsorbed molecule, far too high. This sort of step hasn't been checked against measurements on surfaces. With two or more ligands on the atom, one search alone can miss a far lower form. "], "members": [{"member": "CO", "note": "[surface] + 2 CO → [vacancy] + AlF₃(CO)₂. The whole face can rebuild to a lower form. Its own record lists a doubt.", "r²SCAN+rVV10": 2.15, "HSE06-D3(BJ)": 2.14, "rev-vdW-DF2": 1.78, "RPBE": 1.04, "ωB97M-V": 2.19}, {"member": "NH₃", "note": "[surface] + 2 NH₃ → [vacancy] + AlF₃(NH₃)₂. The whole face can rebuild to a lower form. Its own record lists a doubt.", "r²SCAN+rVV10": 0.48, "HSE06-D3(BJ)": 0.5, "rev-vdW-DF2": 0.21, "RPBE": -0.36, "ωB97M-V": 0.44}, {"member": "PMe₃", "note": "[surface] + 2 PMe₃ → [vacancy] + AlF₃(PMe₃)₂. The whole face can rebuild to a lower form. Its own record lists a doubt.", "r²SCAN+rVV10": 0.99, "HSE06-D3(BJ)": 0.91, "rev-vdW-DF2": 0.7, "RPBE": 0.15, "ωB97M-V": 1.04}, {"member": "py", "note": "[surface] + 2 pyridine → [vacancy] + AlF₃(py)₂. The whole face can rebuild to a lower form. Its own record lists a doubt.", "r²SCAN+rVV10": 0.42, "HSE06-D3(BJ)": 0.48, "rev-vdW-DF2": 0.16, "RPBE": -0.18, "ωB97M-V": 0.38}], "agreement": {"margin": 0.03, "all methods but RPBE": {"on_each_member's_sign": {"agree": 4, "disagree": 0}, "on_each_pair's_order": {"agree": 5, "disagree": 0, "too_close_to_tell": 1}}, "all methods": {"on_each_member's_sign": {"agree": 2, "disagree": 2}, "on_each_pair's_order": {"agree": 5, "disagree": 1}}, "HSE06-D3(BJ) against r²SCAN+rVV10": {"on_each_member's_sign": {"agree": 4, "disagree": 0}, "on_each_pair's_order": {"agree": 5, "disagree": 0, "too_close_to_tell": 1}, "mean_difference": -0.0025, "mean_absolute_difference_as_percent_of_the_mean_size": 4.2, "mean_absolute_difference_in_changes_between_members_as_percent_of_their_mean_size": 7.9}, "rev-vdW-DF2 against r²SCAN+rVV10": {"on_each_member's_sign": {"agree": 4, "disagree": 0}, "on_each_pair's_order": {"agree": 6, "disagree": 0}, "mean_difference": -0.297, "mean_absolute_difference_as_percent_of_the_mean_size": 29.5, "mean_absolute_difference_in_changes_between_members_as_percent_of_their_mean_size": 6.1}, "ωB97M-V against r²SCAN+rVV10": {"on_each_member's_sign": {"agree": 4, "disagree": 0}, "on_each_pair's_order": {"agree": 6, "disagree": 0}, "mean_difference": 0.0025, "mean_absolute_difference_as_percent_of_the_mean_size": 4.2, "mean_absolute_difference_in_changes_between_members_as_percent_of_their_mean_size": 6.1}, "RPBE against r²SCAN+rVV10": {"on_each_member's_sign": {"agree": 2, "disagree": 2}, "on_each_pair's_order": {"agree": 5, "disagree": 1}, "mean_difference": -0.847, "mean_absolute_difference_as_percent_of_the_mean_size": 83.9, "mean_absolute_difference_in_changes_between_members_as_percent_of_their_mean_size": 26.8}}}]}